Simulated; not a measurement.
{"formula": "Sr5Ir3O12", "space_group": "P-62m", "property": "Bader charges", "method": {"name": "r²SCAN, with Bader's analysis of the density", "program": "our DFT code", "known_error": "In our tests on over 100 crystals, our DFT code's and VASP's mean charges of an element differed by 0.01 e in the median, and by about 0.3 e at most, in perchlorates, where our DFT code's match a calculation with all the electrons."}, "notes": ["Sites are numbered by element in the order of the structure's list, and are given only where an element's atoms differ by 0.05 e or more.", "A Bader charge is not an oxidation state: in a salt it's usually smaller, and in an alloy it also counts how the atoms share the space.", "Our own script averages the atoms' charges, and gives any maximum of the density on a bond between two like atoms of a non-metal or metalloid to those atoms.", "Electrons between the atoms, as in an electride, count as an atom's unless the density has a maximum there.", "The values leave out spin–orbit coupling.", "The remaining notes are on the crystal's structure and ground state.", "Without a U, r²SCAN can turn an insulating oxide or halide with moments into a metal.", "The magnetic orders were compared without spin–orbit coupling, which is strong on Ir, and can change which is lowest.", "r²SCAN can give a metal moments that are too large, or that the real one lacks, and can choose the wrong order."], "caution": "The crystal's structure or ground state is in some doubt; see the notes after the results.", "structure": {"cell": {"a": 9.874, "c": 3.279}, "sites": [["Sr", "2c", "1/3", "2/3", 0], ["Sr", "3f", 0.2805, 0, 0], ["Ir", "3g", 0.6647, 0, 0.5], ["O", "3f", 0.5409, 0, 0], ["O", "3f", 0.7905, 0, 0], ["O", "6k", 0.214, 0.4416, 0.5]], "relaxed_in": "r²SCAN", "starting_structure": "a guess, made by putting other elements into another crystal's structure, and relaxing or resizing it with learned potentials"}, "values": {"mean_charges_e": {"Sr": 1.61, "Ir": 1.85, "O": -1.13}, "charges_of_unlike_sites_e": {"O1": -1.05, "O2": -1.08, "O3": -1.2}, "mean_basin_volumes_Å3": {"Sr": 15.7, "Ir": 13.0, "O": 13.1}}, "ground_state": {"method": "r²SCAN", "program": "our DFT code", "energy_above_hull_meV_per_atom": 0, "magnetic_order": "ferrimagnetic", "kind_of_order_is_decided_in_this_method": false}, "notes_on_the_results": {"notes": ["The remaining notes are on the crystal's structure and ground state.", "The magnetic order is undecided, since the lowest states are too close to rank with confidence.", "Spin–orbit coupling takes the ground state's density of states at the Fermi level from 0.19 to 0.24 per eV per atom."]}, "run_times": {"this_property": ["Our DFT code, r²SCAN single point with Bader charges (20 atoms, 576 k-points, spin-polarised): 2.1 min on 16 vCPUs (AMD EPYC)."]}}